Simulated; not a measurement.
{"formula": "Mg6IrIn2", "space_group": "P-62m", "property": "Bader charges", "method": {"name": "r²SCAN, with Bader's analysis of the density", "program": "our DFT code", "known_error": "In our tests on over 100 crystals, our DFT code's and VASP's mean charges of an element differed by 0.01 e in the median, and by about 0.3 e at most, in perchlorates, where our DFT code's match a calculation with all the electrons."}, "notes": ["A Bader charge is not an oxidation state: in a salt it's usually smaller, and in an alloy it also counts how the atoms share the space.", "Our own script averages the atoms' charges, and gives any maximum of the density on a bond between two like atoms of a non-metal or metalloid to those atoms.", "Electrons between the atoms, as in an electride, count as an atom's unless the density has a maximum there.", "The values leave out spin–orbit coupling."], "values": {"mean_charges_e": {"Mg": 1.46, "Ir": -4.24, "In": -2.25}, "mean_basin_volumes_Å3": {"Mg": 7.6, "Ir": 48.8, "In": 45.7}}, "structure": {"cell": {"a": 8.126, "c": 3.249}, "sites": [["Mg", "3f", 0.3536, 0, 0], ["Mg", "3g", 0.741, 0, 0.5], ["Ir", "1a", 0, 0, 0], ["In", "2d", "1/3", "2/3", 0.5]], "relaxed_in": "r²SCAN", "starting_structure": "a guess, made by putting other elements into another crystal's structure, and relaxing or resizing it with learned potentials"}, "ground_state": {"method": "r²SCAN", "program": "our DFT code", "energy_above_hull_meV_per_atom": 0, "magnetic_order": "none"}, "run_times": {"this_property": ["Our DFT code, r²SCAN single point with Bader charges (9 atoms, 540 k-points): 25 s on 4 vCPUs (AMD EPYC)."]}}